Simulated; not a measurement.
{"formula": "YNi4Al", "space_group": "Cmmm", "property": "orbital make-up of the electronic states", "method": {"name": "r²SCAN, with Löwdin's projections of the states", "program": "our DFT code", "known_error": "In our tests on 61 crystals, our DFT code and VASP agreed within 0.05 eV on a centre and 1 point on a share nine times in ten, but another choice of orbitals often changes a share by 10 to 60% of itself, and typically moves a centre by 0.1 eV, or by 0.3 for an early metal's d and 0.7 for a metal's p."}, "notes": ["Our DFT code projects the states on free atoms' orbitals, made orthogonal by Löwdin's method, and our own script averages over energy, so counts and shares are approximate.", "A shell's centre is the mean energy of the middle 80% of its filled states, over all its element's atoms, and its marks are the means around their 10% and 90% points. Its count includes its share of the bonds, so a formally empty shell has one too.", "Energies are from the Fermi level, and states are counted down to −12 eV, or −17 for Y 4d and Al 3p. A shell may have gaps between its marks, so its centre is a mean and needn't be a level. Weight in a distant band can pull a mark far out, and the centre too.", "Densities of states are of both spins, and are converged to about 5%, except beside narrow peaks and in dips. Those at the Fermi level are averaged over about 0.1 eV, so beside a steep edge they take in its tail.", "The rest of the states lies in shells that aren't named, such as most elements' outer s, or in no orbital, as between the atoms. Most metals' empty p shells aren't projected on, so their neighbours' counts and shares take in part of that weight.", "The d shell of Y is wide enough to take in part of the neighbours' states, so its weight in the filled states and at the Fermi level can be too high."], "values": {"filled_shells": {"Y 4d": {"electrons_per_atom": 2.2, "centre_eV": -2.72, "lower_mark_eV": -5.6, "upper_mark_eV": -0.6}, "Ni 3d": {"electrons_per_atom": 8.9, "centre_eV": -1.89, "lower_mark_eV": -3.4, "upper_mark_eV": -0.7}, "Al 3p": {"electrons_per_atom": 2.5, "centre_eV": -3.55, "lower_mark_eV": -5.8, "upper_mark_eV": -1.1}}, "states_at_the_fermi_level_per_eV_per_atom": 0.49, "mean_states_per_eV_per_atom_in_ranges_from_the_fermi_level": {"−1.5 to 0 eV": 1.69, "−0.3 to 0 eV": 0.54, "0 to 0.3 eV": 0.56, "0 to 1.5 eV": 0.58}, "shares_at_the_fermi_level_percent": {"Ni 3d": 63, "Y 4d": 13, "Al 3p": 7, "the rest": 17}, "states_at_the_fermi_level_per_eV_per_atom_of_its_element": {"Y 4d": 0.38, "Ni 3d": 0.46, "Al 3p": 0.22}}, "structure": {"cell": {"a": 4.975, "b": 8.381, "c": 3.979}, "sites": [["Y", "2a", 0, 0, 0], ["Ni", "4f", 0.25, 0.25, 0.5], ["Ni", "4i", 0, 0.3313, 0], ["Al", "2c", 0.5, 0, 0.5]], "relaxed_in": "r²SCAN", "starting_structure": "a guess, made by putting other elements into another crystal's structure, and relaxing or resizing it with learned potentials"}, "ground_state": {"method": "r²SCAN", "program": "our DFT code", "energy_above_hull_meV_per_atom": 0, "magnetic_order": "none"}, "notes_on_the_results": {"notes": ["Within 1.5 eV of the Fermi level the density of states, per eV and atom and averaged over about 0.1 eV, is highest (3.69) at −0.90 eV. It stays above half of that from −1.23 to −0.68 eV. Within 1.5 eV of the Fermi level it is lowest (0.42) at the upper end of that range."]}, "run_times": {"this_property": ["Our DFT code, r²SCAN single point with density of states (6 atoms, 576 k-points, 3,825-point k-mesh for the density of states): 13 s on 16 vCPUs (AMD EPYC)."]}}